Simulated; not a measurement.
{"reaction": "Ru(EtCp)(dmpd) + HCl → Ru(EtCp)Cl + Hdmpd", "what": "Protolysis in the gas: the Cl of HCl takes the place of dmpd on Ru, and that leaves with its H.", "abbreviations": {"dmpd": "2,4-dimethylpentadienyl, C7H11", "Hdmpd": "2,4-dimethyl-1,3-pentadiene, C7H12", "EtCp": "ethylcyclopentadienyl, C7H9"}, "about": "One reaction of two uncharged molecules in the gas. The first is a precursor for atomic layer or chemical vapour deposition, a fragment of one or the product of its earlier exchanges, and the other a co-reactant, etchant, by-product or radical that it may meet. Such reactions run where doses overlap, and are only analogues of those on a surface. The reaction was listed by rule, so the same pair may react faster in another way, and its molecules may never have been made. Each is taken as a monomer, though some, such as BH3 and many of Al's, dimerise. Formulas show which atoms are joined, and no multiple bonds.", "method": {"program": "PySCF 2.15.1, in Gaussian basis sets with density fitting. Elements beyond Kr have scalar-relativistic core potentials, and lighter ones no relativity.", "search": "The learned potential OrbMol-v2 searched each molecule's shapes, conformers and spins. It sought the path from random guesses with the bonds half made, and by drawing the free molecules together, and followed each saddle down on both sides. Isomers of one complex are taken to interconvert freely.", "structures": "The lowest few forms of each molecule and the lowest path's saddles were relaxed in ωB97X-D3(BJ), in def2-TZVP with def2-SVP on C and H. So were that path's intermediates, and the reactants' complex and the deepest one where the potential binds them by over 34 kJ/mol, in one whole spin. That functional also gave the harmonic vibrations (by finite differences), the dipoles, the Mayer bond orders and the Hirshfeld charges, whose free atoms are spherical, spin-restricted Hartree–Fock ones.", "energies": "Single points on those structures in def2-TZVPD, with no counterpoise correction. ωB97M-V is the main method, and each molecule has the spin that is lowest in it. Open shells are unrestricted, and so is a singlet saddle, pair's complex or molecule with a partly filled d shell, where ωB97X-D3(BJ) finds that lower. Those states were tested for stability only in that functional, from which the others start. The d⁰ molecules of Cr, Ru and Os were tested too, unless a doubt says otherwise, but are taken as open shells only where all four functionals prefer that by 8 kJ/mol or more, since exact exchange favours it. Other singlet molecules are restricted and untested. r²SCAN has no exact exchange, and usually puts barriers too low. Spin–orbit coupling is left out, but for the levels of free O, OH and halogen atoms, which are from separate first-order PBE0 runs in our DFT code.", "thermal_terms": "Ideal gases at 1 bar, of rigid rotors with unscaled harmonic vibrations, each in one conformer. The entropy of modes under about 100 cm⁻¹ is damped by Grimme's formula. All the methods share these terms.", "rates": "Transition-state theory from the free reactants over each saddle, with Eckart's tunnelling. That is in series with their meeting, as hard spheres 5 Å across, and with the products' parting, by detailed balance with such a meeting (or for a single product, with its falling apart at kT/h). They're forward rates, in the limit of high pressure, with any complex in a steady state. An error of 10 kJ/mol changes one eightfold at 300 °C. The shared entropies' error can be tenfold too, and isn't in the spread."}, "known_errors": ["Against measurements on small molecules, ωB97M-V missed three of our five marks. Its reaction enthalpies are off by 7 kJ/mol on average (8%) in 27 cases with no transition metal, which passed, and by 20 (24%) in 14 with one, which missed. Its 16 rates of abstraction are off threefold on average, which passed. Its 12 other rates are off twentyfold, and their changes between like cases by 106%, which missed. The worst are its only two of transition metals: Ti(NMe2)4 with NH3 is ten million times too slow, for no known reason, and Fe(CO)4 with H2, which changes spin, 20,000 times too fast. Its 20 activation energies are off by 7 kJ/mol (42%), which missed. In that order CCSD(T), which lacks that Ti case, is off by 6%, 16%, elevenfold, eightfold and 21%. Four more cases have no calculated rate. Nearly all the rates are of silanes and germanes, and none is of Mo, W, Ru, Rh or Ir, nor of an exchange between centres, a silylation, an addition to an oxo or a transfer of O.", "In 47 random cases with a rate, most of them small, a separate search from other random starts gave one over ten times higher in 1 (2%), by 300,000 times, and over ten times lower in 2.", "DFT refines only the potential's lowest saddle for a stage, unless that fails. "], "molecules": {"Ru(EtCp)(dmpd)": {"spin": "singlet", "reacting_bonds": ["Ru–C 2.13 Å, order 0.51; summed over that group's 5 donor atoms, 2.96"], "charges_e": ["Ru +0.34"], "dipole_D": 1.03, "symmetry_number": 1}, "HCl": {"spin": "singlet", "reacting_bonds": ["H–Cl 1.28 Å, order 0.99"], "dipole_D": 1.26, "symmetry_number": 1}, "Ru(EtCp)Cl": {"spin": "singlet", "reacting_bonds": ["Ru–Cl 2.26 Å, order 0.87"], "charges_e": ["Ru +0.32"], "dipole_D": 4.42, "symmetry_number": 1}, "Hdmpd": {"spin": "singlet", "reacting_bonds": ["H–C 1.10 Å, order 0.96"], "dipole_D": 0.53, "symmetry_number": 1}}, "reaction_enthalpy_at_298_K_kJ_mol": {"ωB97M-V": 108.1, "PW6B95-D3(BJ)": 101.6, "PBE0-D3(BJ)": 110.5, "r²SCAN-D4": 108.4, "range": "8.9 kJ/mol, 8% of their mean size", "signs": "agree"}, "of_which_zero_point_kJ_mol": 5.3, "reaction_entropy_at_298_K_J_mol_K": 93.9, "ωB97M-V_reaction_free_energy_at_1_bar_kJ_mol": {"100 °C": 73.5, "200 °C": 64.9, "300 °C": 56.7, "400 °C": 48.8}, "paths": [{"whole_spin": "singlet", "tries": 240, "path": "The lowest found. A lower one may exist.", "stages": [{"saddle_between": "the reactants' complex and an intermediate that of the reacting bonds has only the old Ru–C and the new H–C, by descents on the potential, whose saddle is like this one", "imaginary_mode_cm-1": "681i", "enthalpy_over_the_free_reactants_at_298_K_kJ_mol": {"ωB97M-V": 22.1, "PW6B95-D3(BJ)": 19.0, "PBE0-D3(BJ)": 8.9, "r²SCAN-D4": 4.8, "range": "17.3 kJ/mol, 126% of their mean size", "signs": "agree"}, "of_which_zero_point_kJ_mol": 1.6, "entropy_at_298_K_J_mol_K": -151.3, "parting": ["Ru–C 2.12 Å, order 0.55; summed over that group's 5 donor atoms, 2.73", "H–Cl 1.83 Å, order 0.38"], "forming": ["Ru–Cl 3.51 Å, order 0.10", "H–C 1.36 Å, order 0.42"], "other_bonds_between_the_two": ["Ru–H 1.92 Å, order 0.21"], "charge_on_the_first_reactants_atoms_e": 0.45, "structure_Å": "Ru 0.00 0.00 0.00; C 0.00 -1.67 1.36; H 0.41 -2.63 1.02; H -1.00 -1.76 1.76; C 0.96 -0.71 1.80; C 2.43 -1.09 1.87; H 2.67 -1.43 2.89; H 3.09 -0.25 1.62; H 2.64 -1.93 1.19; C 0.64 0.68 1.96; H 1.49 1.34 2.15; C -0.57 1.31 1.57; C -1.76 0.51 1.26; H -2.60 1.12 0.89; H -2.10 -0.19 2.03; C -0.63 2.81 1.52; H -1.06 3.21 2.45; H -1.28 3.14 0.69; H 0.36 3.26 1.37; C -2.49 2.16 -2.23; H -2.45 2.37 -1.15; H -3.53 2.32 -2.56; H -1.86 2.91 -2.74; C -2.05 0.73 -2.54; H -2.09 0.55 -3.63; H -2.73 0.01 -2.07; C -0.65 0.40 -2.09; C 0.38 1.32 -1.75; H 0.30 2.40 -1.73; C 1.56 0.57 -1.41; H 2.52 0.99 -1.12; C 1.25 -0.82 -1.56; H 1.93 -1.65 -1.38; C -0.13 -0.93 -1.96; H -0.70 -1.84 -2.11; Cl -3.05 -1.72 -0.25; H -1.84 -0.46 0.31"}, {"saddle_between": "an intermediate that of the reacting bonds has only the old Ru–C and the new H–C and the products' complex, by descents on the potential, whose saddle is like this one", "imaginary_mode_cm-1": "207i", "enthalpy_over_the_free_reactants_at_298_K_kJ_mol": {"ωB97M-V": 46.7, "PW6B95-D3(BJ)": 40.7, "PBE0-D3(BJ)": 45.9, "r²SCAN-D4": 37.7, "range": "9.0 kJ/mol, 21% of their mean size", "signs": "agree"}, "of_which_zero_point_kJ_mol": 12.1, "entropy_at_298_K_J_mol_K": -148.2, "parting": ["Ru–C 2.16 Å, order 0.58; summed over that group's 5 donor atoms, 2.35", "H–Cl 2.21 Å, order 0.17"], "forming": ["Ru–Cl 3.24 Å, order 0.25", "H–C 1.13 Å, order 0.81"], "charge_on_the_first_reactants_atoms_e": 0.54, "structure_Å": "Ru 0.00 0.00 0.00; C 0.37 2.13 -0.18; H -0.45 2.84 -0.17; H 1.07 2.25 0.65; C 0.68 1.51 -1.41; C -0.08 1.90 -2.66; H 0.54 2.58 -3.26; H -0.33 1.03 -3.28; H -1.00 2.44 -2.40; C 1.52 0.34 -1.51; H 1.48 -0.17 -2.48; C 2.07 -0.41 -0.45; C 2.43 0.19 0.89; H 2.95 1.16 0.79; H 3.04 -0.51 1.47; C 2.64 -1.77 -0.75; H 2.19 -2.21 -1.66; H 2.46 -2.45 0.09; H 3.73 -1.71 -0.89; C 0.28 -2.42 2.89; H 1.06 -1.66 2.75; H 0.48 -3.28 2.23; H 0.35 -2.78 3.93; C -1.09 -1.80 2.64; H -1.23 -0.94 3.30; H -1.89 -2.54 2.86; C -1.32 -1.34 1.23; C -0.89 -2.02 0.05; H -0.32 -2.95 0.02; C -1.31 -1.26 -1.09; H -1.16 -1.52 -2.13; C -2.03 -0.11 -0.60; H -2.50 0.66 -1.21; C -2.01 -0.15 0.83; H -2.41 0.59 1.52; Cl 0.09 1.28 2.97; H 1.54 0.42 1.55"}], "lowest_complexes_found": [{"what": "the products' complex", "enthalpy_over_the_free_reactants_at_298_K_kJ_mol": {"ωB97M-V": -63.1, "PW6B95-D3(BJ)": -62.9, "PBE0-D3(BJ)": -62.4, "r²SCAN-D4": -69.7, "range": "7.3 kJ/mol, 11% of their mean size", "signs": "agree"}, "entropy_at_298_K_J_mol_K": -144.8, "parting": ["Ru–C 2.14 Å, order 0.53; summed over that group's 5 donor atoms, 2.38", "H–Cl 2.67 Å, order 0.00"], "forming": ["Ru–Cl 2.39 Å, order 0.79", "H–C 1.10 Å, order 0.95"], "charge_on_the_first_reactants_atoms_e": 0.29}, {"what": "the reactants' complex", "enthalpy_over_the_free_reactants_at_298_K_kJ_mol": {"ωB97M-V": -33.0, "PW6B95-D3(BJ)": -32.7, "PBE0-D3(BJ)": -36.1, "r²SCAN-D4": -35.2, "range": "3.4 kJ/mol, 10% of their mean size", "signs": "agree"}, "entropy_at_298_K_J_mol_K": -134.6, "parting": ["Ru–C 2.14 Å, order 0.52; summed over that group's 5 donor atoms, 2.94", "H–Cl 1.31 Å, order 0.86"], "forming": ["Ru–Cl 3.80 Å, order 0.05", "H–C 2.41 Å, order 0.03"], "charge_on_the_first_reactants_atoms_e": 0.08}, {"what": "an intermediate that of the reacting bonds has only the old Ru–C and the new H–C", "enthalpy_over_the_free_reactants_at_298_K_kJ_mol": {"ωB97M-V": 28.5, "PW6B95-D3(BJ)": 26.4, "PBE0-D3(BJ)": 20.5, "r²SCAN-D4": 17.8, "range": "10.7 kJ/mol, 46% of their mean size", "signs": "agree"}, "entropy_at_298_K_J_mol_K": -144.2, "parting": ["Ru–C 2.12 Å, order 0.56; summed over that group's 5 donor atoms, 2.61", "H–Cl 2.09 Å, order 0.27"], "forming": ["Ru–Cl 3.59 Å, order 0.10", "H–C 1.24 Å, order 0.59"], "other_bonds_between_the_two": ["Ru–H 1.86 Å, order 0.23"], "charge_on_the_first_reactants_atoms_e": 0.55}]}], "rates": {"°C": [100, 200, 300, 400], "log10_rate_constant_cm3_per_molecule_and_s": {"ωB97M-V": [-20.8, -19.2, -18.2, -17.5], "PW6B95-D3(BJ)": [-19.9, -18.5, -17.7, -17.0], "PBE0-D3(BJ)": [-20.8, -19.1, -18.1, -17.4], "r²SCAN-D4": [-20.0, -18.2, -17.4, -16.8], "range": [0.9, 1.0, 0.8, 0.7]}, "ωB97M-V_log10_chance_per_collision": [-11.4, -9.8, -8.9, -8.2], "ωB97M-V_limited_at_300_°C_by": "a saddle", "ωB97M-V_tunnelling_factor_at_the_highest_saddle": [1.0, 1.0, 1.0, 1.0]}, "run_times": ["search over shapes, conformers and spins, with the learned potential OrbMol-v2 (35 atoms): 311 s on 16 vCPUs (AMD EPYC).", "ωB97X-D3(BJ) relaxations and vibrations, and single points in four functionals, in PySCF, 2 runs (18 to 35 atoms): 2,545 to 7,988 s each on 16 vCPUs (AMD EPYC, Intel Xeon).", "search over shapes, conformers and spins, with the learned potential OrbMol-v2, 3 runs (2 to 19 atoms): 10 to 132 s each on 4 vCPUs (AMD EPYC).", "ωB97X-D3(BJ) relaxations and vibrations, and single points in four functionals, in PySCF (2 atoms): 8 s on 4 vCPUs (AMD EPYC).", "ωB97X-D3(BJ) relaxations and vibrations, and single points in four functionals, in PySCF (19 atoms): 554 s on 8 vCPUs (AMD EPYC).", "search for a reaction's path, with the learned potential OrbMol-v2, 2 runs (37 atoms): 2,860 to 3,061 s each on 16 vCPUs (AMD EPYC).", "ωB97X-D3(BJ) saddle search and vibrations, and single points in four functionals, in PySCF, 2 runs (37 atoms): 5,585 to 8,538 s each on 16 vCPUs (AMD EPYC).", "ωB97X-D3(BJ) relaxation of a complex, its vibrations, and single points in four functionals, in PySCF, 3 runs (37 atoms): 7,309 to 10,125 s each on 16 vCPUs (AMD EPYC)."]}